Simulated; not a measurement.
{"formula": "La2PdGe", "space_group": "Amm2", "property": "plasma frequency and Fermi velocity", "method": {"name": "r²SCAN", "program": "The DFT code and BoltzTraP2 26.3.1", "known_error": "In our tests on 28 metals, its plasma frequencies missed the measured ones by 13% in the median and were mostly too high, most of all in the magnets Fe and FeSn, at 1.7 and 2.6 times the measured."}, "notes": ["BoltzTraP2 interpolated the bands from 808 irreducible k-points. The sums over the Fermi surface are at 300 K, without spin–orbit coupling. The plasma frequency is Drude's, unscreened. All electrons are taken to have one mean free path λ, which isn't calculated. Correlations that make electrons heavier are left out."], "values": {"plasma_frequency_eV": 1.8, "rms_fermi_velocity_1e5_m_per_s": 3.22, "resistivity_times_mean_free_path_1e-16_ohm_m2": 54.0, "lowest_plasma_frequency_eV": 1.0, "highest_plasma_frequency_eV": 2.34, "resistivity_times_mean_free_path_along_best_axis_1e-16_ohm_m2": 35.1, "resistivity_times_mean_free_path_along_worst_axis_1e-16_ohm_m2": 157}, "structure": {"cell": {"a": 4.44, "b": 4.215, "c": 11.454}, "sites": [["La", "2a", 0, 0, 0], ["La", "2b", 0.5, 0, 0.2711], ["Pd", "2a", 0, 0, 0.714], ["Ge", "2b", 0.5, 0, 0.5593]], "relaxed_in": "r²SCAN", "starting_structure": "a guess, made by putting other elements into a known structure and scaling its cell"}, "ground_state": {"method": "r²SCAN", "program": "dft", "energy_above_hull_meV_per_atom": 33, "magnetic_order": "none"}, "notes_on_the_results": {"notes": ["The plasma frequency is 2.34 eV along b, 1.80 along a and 1.00 along c, with a root mean square of 1.80. On their own k-mesh, these sums have 0.32 states per eV and atom at the Fermi level.", "The resistivity times λ is 35.1 × 10⁻¹⁶ Ω m² along b, 48.3 along a and 157 along c, with a harmonic mean of 54.0."]}, "run_times": {"this_property": ["r²SCAN single point with band energies, 4 runs (4 atoms, 400 k-points): from 17 s (bands at 132 k-points) to 28 s (bands at 320 k-points) on 4 vCPUs (AMD EPYC), summing to 88 s.", "r²SCAN single point with band energies (4 atoms, 400 k-points, bands at 808 k-points): 12 s on 16 vCPUs (AMD EPYC).", "BoltzTraP2, band interpolation and Boltzmann transport, 3 runs (4 atoms, 4 bands): from 4 s (132 irreducible k-points) to 5 s (808 irreducible k-points) on 4 vCPUs (AMD EPYC), summing to 14 s.", "Together these used 10 vCPU-minutes."]}}